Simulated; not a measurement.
{"reaction": "TiBr4 + SiHCl3 → Ti(SiCl3)Br3 + HBr", "what": "Silylation in the gas: the SiCl3 of SiHCl3 takes the place of Br on Ti, and that leaves with its H.", "about": "One reaction of two uncharged molecules in the gas. The first is a precursor for atomic layer or chemical vapour deposition, a fragment of one or the product of its earlier exchanges, and the other a co-reactant, etchant, by-product or radical that it may meet. Such reactions run where doses overlap, and are only analogues of those on a surface. The reaction was listed by rule, so the same pair may react faster in another way, and its molecules may never have been made. Each is taken as a monomer, though some, such as BH3 and many of Al's, dimerise. Formulas show which atoms are joined, and no multiple bonds.", "method": {"program": "PySCF 2.15.1, in Gaussian basis sets with density fitting. Elements beyond Kr have scalar-relativistic core potentials, and lighter ones no relativity.", "search": "The learned potential OrbMol-v2 searched each molecule's shapes, conformers and spins. It sought the path from random guesses with the bonds half made, and by drawing the free molecules together, and followed each saddle down on both sides. Isomers of one complex are taken to interconvert freely.", "structures": "The lowest few forms of each molecule and the lowest path's saddles were relaxed in ωB97X-D3(BJ), in def2-TZVP with def2-SVP on C and H. So were that path's intermediates, and the reactants' complex and the deepest one where the potential binds them by over 34 kJ/mol, in one whole spin. That functional also gave the harmonic vibrations (by finite differences), the dipoles, the Mayer bond orders and the Hirshfeld charges, whose free atoms are spherical, spin-restricted Hartree–Fock ones.", "energies": "Single points on those structures in def2-TZVPD, with no counterpoise correction. ωB97M-V is the main method, and each molecule has the spin that is lowest in it. Open shells are unrestricted, and so is a singlet saddle, pair's complex or molecule with a partly filled d shell, where ωB97X-D3(BJ) finds that lower. Those states were tested for stability only in that functional, from which the others start. The d⁰ molecules of Cr, Ru and Os were tested too, unless a doubt says otherwise, but are taken as open shells only where all four functionals prefer that by 8 kJ/mol or more, since exact exchange favours it. Other singlet molecules are restricted and untested. r²SCAN has no exact exchange, and usually puts barriers too low. Spin–orbit coupling is left out, but for the levels of free O, OH and halogen atoms, which are from separate first-order PBE0 runs in our DFT code.", "CCSD(T)": "On restricted Hartree–Fock orbitals with a frozen core, in def2-TZVPP, plus MP2's change on going to def2-QZVPP. It isn't extrapolated to a complete basis. Transition metals' outer s and p shells, and the d shells of Ga to Br and In to I, are correlated in these valence bases with no counterpoise correction, which overbinds their saddles and complexes (by up to 26 kJ/mol, or 39%, in a few tests in MP2).", "thermal_terms": "Ideal gases at 1 bar, of rigid rotors with unscaled harmonic vibrations, each in one conformer. The entropy of modes under about 100 cm⁻¹ is damped by Grimme's formula. All the methods share these terms.", "rates": "Transition-state theory from the free reactants over each saddle, with Eckart's tunnelling. That is in series with their meeting, as hard spheres 5 Å across, and with the products' parting, by detailed balance with such a meeting (or for a single product, with its falling apart at kT/h). They're forward rates, in the limit of high pressure, with any complex in a steady state. An error of 10 kJ/mol changes one eightfold at 300 °C. The shared entropies' error can be tenfold too, and isn't in the spread."}, "known_errors": ["Against measurements on small molecules, ωB97M-V missed three of our five marks. Its reaction enthalpies are off by 7 kJ/mol on average (8%) in 27 cases with no transition metal, which passed, and by 20 (24%) in 14 with one, which missed. Its 16 rates of abstraction are off threefold on average, which passed. Its 12 other rates are off twentyfold, and their changes between like cases by 106%, which missed. The worst are its only two of transition metals: Ti(NMe2)4 with NH3 is ten million times too slow, for no known reason, and Fe(CO)4 with H2, which changes spin, 20,000 times too fast. Its 20 activation energies are off by 7 kJ/mol (42%), which missed. In that order CCSD(T), which lacks that Ti case, is off by 6%, 16%, elevenfold, eightfold and 21%. Four more cases have no calculated rate. Nearly all the rates are of silanes and germanes, and none is of Mo, W, Ru, Rh or Ir, nor of an exchange between centres, a silylation, an addition to an oxo or a transfer of O.", "In 47 random cases with a rate, most of them small, a separate search from other random starts gave one over ten times higher in 1 (2%), by 300,000 times, and over ten times lower in 2.", "DFT refines only the potential's lowest saddle for a stage, unless that fails. "], "molecules": {"TiBr4": {"spin": "singlet", "reacting_bonds": ["Ti–Br 2.30 Å, order 1.24"], "dipole_D": 0.0, "symmetry_number": 12}, "SiHCl3": {"spin": "singlet", "reacting_bonds": ["H–Si 1.47 Å, order 0.94"], "dipole_D": 0.83, "symmetry_number": 3}, "Ti(SiCl3)Br3": {"spin": "singlet", "reacting_bonds": ["Ti–Si 2.49 Å, order 0.92"], "dipole_D": 1.71, "symmetry_number": 3}, "HBr": {"spin": "singlet", "reacting_bonds": ["H–Br 1.42 Å, order 0.99"], "dipole_D": 0.95, "symmetry_number": 1}}, "reaction_enthalpy_at_298_K_kJ_mol": {"ωB97M-V": 143.2, "PW6B95-D3(BJ)": 150.1, "PBE0-D3(BJ)": 147.4, "r²SCAN-D4": 168.2, "CCSD(T)": 158.2, "range": "25.0 kJ/mol, 16% of their mean size", "signs": "agree"}, "of_which_zero_point_kJ_mol": -7.8, "reaction_entropy_at_298_K_J_mol_K": -11.0, "ωB97M-V_reaction_free_energy_at_1_bar_kJ_mol": {"100 °C": 148.4, "200 °C": 150.9, "300 °C": 153.5, "400 °C": 156.1}, "paths": [{"whole_spin": "singlet", "tries": 192, "path": "The lowest found. A lower one may exist.", "stages": [{"saddle_between": "the reactants' complex and the products' complex, by descents in DFT", "imaginary_mode_cm-1": "643i", "enthalpy_over_the_free_reactants_at_298_K_kJ_mol": {"ωB97M-V": 203.6, "PW6B95-D3(BJ)": 190.3, "PBE0-D3(BJ)": 181.5, "r²SCAN-D4": 199.1, "range": "22.1 kJ/mol, 11% of their mean size", "signs": "agree"}, "of_which_zero_point_kJ_mol": -7.4, "entropy_at_298_K_J_mol_K": -144.7, "parting": ["Ti–Br 2.65 Å, order 0.58", "H–Si 2.06 Å, order 0.09"], "forming": ["Ti–Si 2.66 Å, order 0.76", "H–Br 1.50 Å, order 0.67"], "charge_on_the_first_reactants_atoms_e": 0.08, "structure_Å": "Ti 0.00 0.00 0.00; Br -0.51 1.41 1.83; Br -1.08 1.93 -1.46; Br -0.52 -2.07 0.90; Br 2.21 0.04 -0.59; Cl -2.47 -2.08 -2.17; Si -0.52 -1.47 -2.16; H -0.77 0.56 -1.96; Cl 0.70 -3.11 -2.18; Cl -0.21 -0.60 -4.01"}]}], "rates": {"°C": [100, 200, 300, 400], "log10_rate_constant_cm3_per_molecule_and_s": {"ωB97M-V": [-42.5, -36.4, -32.4, -29.6], "PW6B95-D3(BJ)": [-40.6, -35.0, -31.2, -28.6], "PBE0-D3(BJ)": [-39.4, -34.0, -30.4, -27.9], "r²SCAN-D4": [-41.9, -35.9, -32.0, -29.3], "range": [3.1, 2.4, 2.0, 1.7]}, "ωB97M-V_log10_chance_per_collision": [-32.8, -26.8, -22.9, -20.1], "ωB97M-V_limited_at_300_°C_by": "a saddle", "ωB97M-V_tunnelling_factor_at_the_highest_saddle": [1.3, 1.2, 1.1, 1.1]}, "run_times": ["search over shapes, conformers and spins, with the learned potential OrbMol-v2, 4 runs (2 to 8 atoms): 14 to 23 s each on 4 vCPUs (AMD EPYC, Intel Xeon).", "ωB97X-D3(BJ) relaxations and vibrations, and single points in four functionals, in PySCF, 2 runs (5 atoms): 83 to 581 s each on 8 vCPUs (AMD EPYC, Intel Xeon).", "ωB97X-D3(BJ) relaxations and vibrations, and single points in four functionals, in PySCF (8 atoms): 995 s on 16 vCPUs (AMD EPYC).", "ωB97X-D3(BJ) relaxations and vibrations, and single points in four functionals, in PySCF (2 atoms): 10 s on 4 vCPUs (AMD EPYC).", "search for a reaction's path, with the learned potential OrbMol-v2, 2 runs (10 atoms): 228 to 381 s each on 16 vCPUs (AMD EPYC).", "ωB97X-D3(BJ) saddle search and vibrations, and single points in four functionals, in PySCF (10 atoms): 6,418 s on 16 vCPUs (AMD EPYC).", "CCSD(T) in a triple-zeta basis, and MP2 in that and a quadruple-zeta one, in PySCF (5 atoms): 996 s on 16 vCPUs (AMD EPYC).", "CCSD(T) in a triple-zeta basis, and MP2 in that and a quadruple-zeta one, in PySCF, 2 runs (2 to 5 atoms): 6 to 143 s each on 4 vCPUs (AMD EPYC).", "CCSD(T) in a triple-zeta basis, and MP2 in that and a quadruple-zeta one, in PySCF (8 atoms): 3,225 s on 32 vCPUs (AMD EPYC)."]}